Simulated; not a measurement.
{"formula": "SrLa5Al3", "space_group": "P6_3/mcm", "property": "plasma frequency and Fermi velocity", "method": {"name": "r²SCAN", "program": "The DFT code and BoltzTraP2 26.3.1", "known_error": "In our tests on 28 metals, its plasma frequencies missed the measured ones by 13% in the median and were mostly too high, most of all in the magnets Fe and FeSn, at 1.7 and 2.6 times the measured."}, "notes": ["BoltzTraP2 interpolated the bands from 1425 irreducible k-points. The sums over the Fermi surface are at 300 K, without spin–orbit coupling. The plasma frequency is Drude's, unscreened. All electrons are taken to have one mean free path λ, which isn't calculated. Correlations that make electrons heavier are left out."], "values": {"plasma_frequency_eV": 2.28, "rms_fermi_velocity_1e5_m_per_s": 2.59, "resistivity_times_mean_free_path_1e-16_ohm_m2": 25.9, "lowest_plasma_frequency_eV": 1.9, "highest_plasma_frequency_eV": 2.9, "resistivity_times_mean_free_path_along_best_axis_1e-16_ohm_m2": 15.0, "resistivity_times_mean_free_path_along_worst_axis_1e-16_ohm_m2": 40.9}, "structure": {"cell": {"a": 9.549, "c": 7.121}, "sites": [["Sr", "2b", 0, 0, 0], ["La", "4d", "1/3", "2/3", 0], ["La", "6g", 0.3387, 0, 0.25], ["Al", "6g", 0.669, 0, 0.25]], "relaxed_in": "r²SCAN", "starting_structure": "a guess, made by putting other elements into a known structure and scaling its cell"}, "ground_state": {"method": "r²SCAN", "program": "dft", "energy_above_hull_meV_per_atom": 58, "magnetic_order": "none"}, "notes_on_the_results": {"notes": ["The plasma frequency is 1.90 eV in the ab plane and 2.90 along c, with a root mean square of 2.28. On their own k-mesh, these sums have 0.92 states per eV and atom at the Fermi level.", "The resistivity times λ is 40.9 × 10⁻¹⁶ Ω m² in the ab plane and 15.0 along c, with a harmonic mean of 25.9."]}, "run_times": {"this_property": ["r²SCAN single point with band energies, 12 runs (18 atoms, 96 k-points): from 13 s (bands at 20 k-points) to 80 s (bands at 712 k-points) on 16 vCPUs (AMD EPYC), summing to 9.7 min.", "BoltzTraP2, band interpolation and Boltzmann transport, 6 runs (18 atoms, 13 bands): from 2 s (40 irreducible k-points) to 25 s (1,425 irreducible k-points) on 4 vCPUs (AMD EPYC), summing to 45 s.", "Together these used 2.6 vCPU-hours."]}}